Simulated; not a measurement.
{"material": "P6₃/mmc InGaO₃(0001) on Fm-3m Li₂Se(110)", "family": "junctions of semiconductors and insulators", "design": {"substrate": "Li2Se", "film": "InGaO3", "fit": 1}, "method": "One abrupt interface between two stoichiometric slabs in vacuum, at 0 K, with the film strained to the substrate. Indices are on the axes of each space group's standard setting. Each crystal was relaxed beforehand in r²SCAN+rVV10 in VASP. The learned potential PET-MAD ranked its faces and endings, and with D3 chose the arrangement, and but for magnetic metals and some other magnets set the film's thinning and inner displacements and each slab's far face, which DFT holds as they are. r²SCAN+rVV10 in our DFT code (PAW, 480 eV, dipole correction) relaxed up to 6 Å on each side of the interface, and the same atoms of each slab alone, for up to three pairs of endings. The values are those of the pair with the highest work of separation less the cost of its two cuts, which is the potential's less what the bare slabs gain in DFT. Band edges are those of the unstrained bulk crystals in HSE06, plus any spin–orbit shift from r²SCAN in VASP, lined up by the atoms' potentials in each slab's middle, and followed to the interface along any field there.", "check_against_measurements": {"summary": "The valence offsets were compared with published measurements on 103 pairs, whatever face was measured, and the conduction offsets on 40, many of them derived from measured gaps. They were 0.91 and 0.93 eV off (root mean square). Half of the valence offsets were within 0.38 eV, but 19 missed by over 1 eV, and the worst by 3.9 eV. Sorted afterwards, those with a face that is said to be made neutral by a partly filled plane, or with a warning of a field, did no better than predicting no change, and those with a gap of over 6 eV were about 1.2 eV off. The work and the dipole are unchecked. About a fifth of the library was added after this comparison: most of its magnets, ordered alloys and semimetals, every crystal of over 24 atoms, and those with Pr, Nd or a noble gas.", "properties": {"valence offset": {"bar": "missed, with a mean error in a change of 0.92 eV, against a bar of 0.35 and 1.76 for predicting no change", "least_change_taken_as_resolved": "0.95 eV"}, "conduction offset": {"bar": "missed, with a mean error in a change of 0.70 eV, against a bar of 0.35 and 1.42 for predicting no change", "least_change_taken_as_resolved": "0.95 eV"}}}, "known_limit": "Our DFT code often warns that a k-mesh, which is shifted off Γ, lacks the crystal's symmetry. For 107 bulk crystals with that warning, the HSE06 gaps were within 0.1 eV of VASP's. Its effect on the slabs is untested.", "warnings": ["InGaO₃'s bare levels, and so the dipole, are those of its partly filled plane, and may be far from a real surface's.", "Nothing tests whether the two crystals would react, or whether this interface could be grown. Other faces, endings or oxygen contents can give very different values."], "caution": "Some of these results are doubtful; see the notes after them.", "substrate": {"formula": "Li2Se", "space_group": "Fm-3m", "lattice_lengths_A": [5.954, 5.954, 5.954], "face": "(110)", "cells_in_the_ending": 1, "outer_planes_before_relaxing": "Li₂Se, Li₂Se at 2.1 Å", "hse06_gap_eV": 3.68, "r2scan_rvv10_gap_without_spin_orbit_coupling_eV": 3.4, "spin_orbit_coupling_included": true, "bare_ionisation_energy_eV": 5.78, "bare_electron_affinity_eV": 2.11}, "film": {"formula": "InGaO3", "space_group": "P6_3/mmc", "lattice_lengths_A": [3.322, 3.322, 12.027], "face": "(0001)", "cells_in_the_ending": 2, "outer_planes_before_relaxing": "GaO, O₂ at 2.0 Å", "note": "The lattice lengths are the unstrained crystal's, and the bare levels the strained film's.", "hse06_gap_eV": 3.3, "r2scan_rvv10_gap_without_spin_orbit_coupling_eV": 2.19, "spin_orbit_coupling_included": true, "bare_ionisation_energy_eV": 8.54, "bare_electron_affinity_eV": 5.24}, "fit": "8 cells of InGaO₃(0001) on 3 of Li₂Se(110), with [01-10] along [001], in 75.2 Å² and 201 atoms; the film is strained by +3.5% and −4.9% in the plane and +0.7% along its normal", "values": {"valence_offset_eV": -2.72, "conduction_offset_eV": -3.1, "work_of_separation_J_per_m2": 1.49, "shortest_distance_across_A": 1.92, "interface_dipole_eV": 0.03, "alignment": "staggered (type II), with the lower conduction edge in InGaO₃ and the higher valence edge in Li₂Se"}, "standard_errors": {}, "definitions": {"valence_offset_eV": "The film's valence edge less the substrate's.", "conduction_offset_eV": "The film's conduction edge less the substrate's.", "work_of_separation_J_per_m2": "The energy to part the interface into two relaxed slabs, with the film still strained.", "shortest_distance_across_A": "The shortest distance between an atom of the substrate and one of the film.", "interface_dipole_eV": "How far joining raises the film's levels against the substrate's, from where a common vacuum level puts them."}, "search": ["the learned potential PET-MAD, with D3's dispersion, relaxed 32 placings, and has a work of separation of 1.60 J/m² for this one", "Li₂Se ends, before relaxing and in one cell of its face, in Li₂Se, Li₂Se at 2.1 Å", "InGaO₃(0001) is made neutral by a partly filled outer plane, and ends, before relaxing and in 2 cells of its face, in GaO, O₂ at 2.0 Å"], "other_endings": [], "bonding": "shortest distance across 1.92 Å (O–Li, the film's atom first); contacts within 1.17 times their covalent radii and 0.7 Å of both atoms' shortest: O–Li 12.0 per nm² at 1.92–2.07 Å, Ga–Se 4.0 per nm² at 2.38–2.40 Å, Ga–Li 2.7 per nm² at 2.58–2.63 Å", "structure": {"cell_A": [[0.0, 5.954, 0.0], [-12.63, 0.0, 0.0], [0.0, 0.0, 50.4]], "symbols": "Li Li Se Li Li Se Li Li Se Li Li Se Li Li Se Li Li Se Li Li Se Li Li Se Li Li Se Li Li Se Li Li Se Li Li Se Li Li Se Li Li Se Li Li Se Li Li Se Li Li Se Li Li Se Li Li Se Li Li Se Li Li Se Li Li Se Li Li Se Li Li Se Li Li Se Li Li Se Li Li Se Ga O O O In In O O Ga O Ga O O O In In O O Ga O Ga O O O In In O O O Ga Ga O O O In In O O Ga O Ga O O O In In O O Ga O Ga O O O In In O O O Ga Ga O O O In In O O Ga O Ga O O O In In O O Ga O Ga O O O In In O O O Ga Ga O O O In In O O Ga O Ga O O O In In O O Ga O Ga O O O In In O O O Ga", "substrate_atoms": 81, "positions_from_the_learned_potential_A": [[-6.31, 1.32, 6.71], [-6.31, 4.63, 6.71], [-8.42, 5.95, 6.61], [-8.42, 4.49, 8.69], [-8.42, 1.46, 8.69], [-6.31, 2.98, 8.65], [-6.31, 1.49, 10.79], [-6.31, 4.47, 10.79], [-8.42, 5.95, 10.8], [-8.42, 4.47, 12.88], [-8.42, 1.49, 12.88], [-6.32, 2.98, 12.88], [-6.32, 1.49, 14.99], [-6.32, 4.47, 14.99], [-8.42, 0.0, 14.99], [-8.42, 4.47, 17.09], [-8.42, 1.49, 17.09], [-6.32, 2.98, 17.09], [-6.29, 1.46, 19.16], [-6.32, 4.47, 19.17], [-8.42, 5.93, 19.15], [-8.42, 4.42, 21.36], [-8.41, 1.57, 21.06], [-6.34, 2.96, 21.14], [-6.47, 1.45, 23.03], [-6.55, 4.46, 24.92], [-8.37, 5.84, 23.55], [-2.1, 1.32, 6.71], [-2.1, 4.63, 6.71], [-4.21, 5.95, 6.61], [-4.21, 4.49, 8.69], [-4.21, 1.46, 8.69], [-2.1, 2.98, 8.65], [-2.1, 1.49, 10.79], [-2.1, 4.47, 10.79], [-4.21, 5.95, 10.8], [-4.21, 4.47, 12.88], [-4.21, 1.49, 12.88], [-2.1, 2.98, 12.88], [-2.1, 1.49, 14.99], [-2.1, 4.47, 14.99], [-4.21, 0.0, 14.99], [-4.21, 4.47, 17.09], [-4.21, 1.49, 17.09], [-2.1, 2.98, 17.09], [-2.1, 1.51, 19.25], [-2.1, 4.49, 19.25], [-4.2, 0.01, 19.2], [-4.37, 4.49, 21.36], [-4.19, 1.54, 21.38], [-2.11, 3.04, 21.3], [-2.01, 1.72, 23.77], [-2.48, 4.23, 23.48], [-4.4, 0.09, 23.57], [-10.52, 1.32, 6.71], [-10.52, 4.63, 6.71], [-12.63, 5.95, 6.61], [-12.63, 4.49, 8.69], [-0.0, 1.46, 8.69], [-10.52, 2.98, 8.65], [-10.52, 1.49, 10.79], [-10.52, 4.47, 10.79], [-12.63, 5.95, 10.8], [0.0, 4.47, 12.88], [0.0, 1.49, 12.88], [-10.53, 2.98, 12.88], [-10.53, 1.49, 14.99], [-10.53, 4.47, 14.99], [0.0, 0.0, 14.99], [0.0, 4.47, 17.09], [0.0, 1.49, 17.09], [-10.53, 2.98, 17.09], [-10.56, 1.46, 19.17], [-10.54, 4.46, 19.2], [-0.01, 5.95, 19.23], [-12.51, 4.45, 21.51], [-0.0, 1.52, 21.42], [-10.5, 2.95, 21.16], [-10.3, 1.42, 23.05], [-10.21, 4.45, 24.92], [-12.37, 0.05, 23.64], [-3.61, 5.95, 43.0], [-5.19, 5.84, 43.79], [-5.19, 3.66, 41.16], [-3.61, 0.53, 41.25], [-3.61, 2.64, 40.19], [-5.19, 5.53, 40.03], [-6.77, 4.55, 39.0], [-5.19, 1.56, 39.1], [-6.77, 4.61, 37.09], [-3.61, 2.68, 37.09], [-5.19, 1.63, 37.09], [-5.19, 5.66, 37.09], [-6.77, 4.55, 35.13], [-5.19, 1.57, 35.13], [-3.62, 2.59, 34.06], [-5.19, 5.57, 34.06], [-5.19, 3.61, 32.99], [-3.62, 0.63, 32.99], [-5.19, 3.56, 31.03], [-3.61, 2.51, 31.03], [-3.61, 0.58, 31.03], [-5.19, 5.49, 31.03], [-5.23, 3.64, 29.07], [-3.66, 0.61, 29.06], [-3.63, 2.59, 28.23], [-5.18, 5.54, 27.88], [-6.75, 4.57, 26.86], [-5.1, 1.62, 26.87], [-3.37, 2.97, 24.64], [-4.86, 1.97, 25.03], [-6.77, 5.95, 43.0], [-8.35, 5.84, 43.79], [-8.35, 3.66, 41.16], [-6.77, 0.53, 41.25], [-6.77, 2.64, 40.19], [-8.35, 5.53, 40.03], [-9.93, 4.55, 39.0], [-8.35, 1.56, 39.1], [-9.93, 4.61, 37.09], [-6.77, 2.68, 37.09], [-8.35, 1.63, 37.09], [-8.35, 5.66, 37.09], [-9.93, 4.55, 35.13], [-8.35, 1.57, 35.13], [-6.77, 2.59, 34.06], [-8.35, 5.57, 34.06], [-8.35, 3.61, 32.99], [-6.77, 0.63, 32.99], [-8.35, 3.56, 31.03], [-6.77, 2.51, 31.03], [-6.77, 0.58, 31.03], [-8.35, 5.49, 31.03], [-8.35, 3.6, 29.03], [-6.76, 0.66, 28.99], [-6.77, 2.61, 27.95], [-8.35, 5.54, 27.96], [-9.96, 4.57, 26.86], [-8.35, 1.6, 26.83], [-6.64, 2.55, 24.61], [-8.37, 1.82, 24.98], [-9.93, 5.95, 43.0], [-11.51, 5.84, 43.79], [-11.5, 3.66, 41.16], [-9.93, 0.53, 41.25], [-9.93, 2.64, 40.19], [-11.5, 5.53, 40.03], [-0.45, 4.55, 39.0], [-11.5, 1.56, 39.1], [-0.45, 4.61, 37.09], [-9.93, 2.68, 37.09], [-11.51, 1.63, 37.09], [-11.51, 5.66, 37.09], [-0.46, 4.55, 35.13], [-11.51, 1.57, 35.13], [-9.93, 2.59, 34.06], [-11.51, 5.57, 34.06], [-11.51, 3.61, 32.99], [-9.93, 0.63, 32.99], [-11.51, 3.56, 31.03], [-9.93, 2.51, 31.03], [-9.93, 0.58, 31.03], [-11.51, 5.49, 31.03], [-11.47, 3.65, 29.07], [-9.94, 0.66, 29.0], [-9.94, 2.62, 27.95], [-11.52, 5.54, 27.89], [-0.63, 4.46, 26.97], [-11.6, 1.62, 26.88], [-10.08, 2.55, 24.62], [-11.86, 1.94, 25.04], [-0.45, 5.95, 43.0], [-2.03, 5.84, 43.79], [-2.03, 3.66, 41.16], [-0.45, 0.53, 41.25], [-0.45, 2.64, 40.19], [-2.03, 5.53, 40.03], [-3.61, 4.55, 39.0], [-2.03, 1.56, 39.1], [-3.61, 4.61, 37.09], [-0.45, 2.68, 37.09], [-2.03, 1.63, 37.09], [-2.03, 5.66, 37.09], [-3.62, 4.55, 35.13], [-2.04, 1.57, 35.13], [-0.46, 2.59, 34.06], [-2.04, 5.57, 34.06], [-2.04, 3.61, 32.99], [-0.46, 0.63, 32.99], [-2.04, 3.56, 31.03], [-0.46, 2.51, 31.03], [-0.46, 0.58, 31.03], [-2.04, 5.49, 31.03], [-2.04, 3.65, 29.17], [-0.41, 0.6, 29.07], [-0.44, 2.59, 28.24], [-2.03, 5.6, 28.1], [-3.43, 4.47, 26.95], [-2.04, 1.83, 27.02], [-0.72, 2.95, 24.64], [-2.01, 3.41, 25.9]], "relaxed_positions_A": [[-6.31, 1.32, 6.71], [-6.31, 4.63, 6.71], [-8.42, 5.95, 6.61], [-8.42, 4.49, 8.69], [-8.42, 1.46, 8.69], [-6.31, 2.98, 8.65], [-6.31, 1.49, 10.79], [-6.31, 4.47, 10.79], [-8.42, 5.95, 10.8], [-8.42, 4.47, 12.88], [-8.42, 1.49, 12.88], [-6.32, 2.98, 12.88], [-6.32, 1.49, 14.99], [-6.32, 4.47, 14.99], [-8.42, 0.0, 14.99], [-8.42, 4.47, 17.09], [-8.42, 1.49, 17.09], [-6.32, 2.98, 17.09], [-6.28, 1.47, 19.15], [-6.33, 4.46, 19.15], [-8.43, 5.93, 19.17], [-8.43, 4.46, 21.34], [-8.42, 1.62, 20.99], [-6.34, 2.97, 21.16], [-6.5, 1.47, 23.05], [-6.55, 4.46, 24.94], [-8.37, 5.83, 23.62], [-2.1, 1.32, 6.71], [-2.1, 4.63, 6.71], [-4.21, 5.95, 6.61], [-4.21, 4.49, 8.69], [-4.21, 1.46, 8.69], [-2.1, 2.98, 8.65], [-2.1, 1.49, 10.79], [-2.1, 4.47, 10.79], [-4.21, 5.95, 10.8], [-4.21, 4.47, 12.88], [-4.21, 1.49, 12.88], [-2.1, 2.98, 12.88], [-2.1, 1.49, 14.99], [-2.1, 4.47, 14.99], [-4.21, 0.0, 14.99], [-4.21, 4.47, 17.09], [-4.21, 1.49, 17.09], [-2.1, 2.98, 17.09], [-2.1, 1.51, 19.23], [-2.09, 4.47, 19.24], [-4.2, 0.0, 19.22], [-4.36, 4.46, 21.27], [-4.2, 1.53, 21.35], [-2.12, 3.03, 21.34], [-1.97, 1.74, 23.75], [-2.6, 4.24, 23.48], [-4.45, 0.07, 23.63], [-10.52, 1.32, 6.71], [-10.52, 4.63, 6.71], [-12.63, 5.95, 6.61], [-12.63, 4.49, 8.69], [-0.0, 1.46, 8.69], [-10.52, 2.98, 8.65], [-10.52, 1.49, 10.79], [-10.52, 4.47, 10.79], [-12.63, 5.95, 10.8], [0.0, 4.47, 12.88], [0.0, 1.49, 12.88], [-10.53, 2.98, 12.88], [-10.53, 1.49, 14.99], [-10.53, 4.47, 14.99], [0.0, 0.0, 14.99], [0.0, 4.47, 17.09], [0.0, 1.49, 17.09], [-10.53, 2.98, 17.09], [-10.57, 1.47, 19.16], [-10.54, 4.45, 19.18], [-0.02, 5.95, 19.26], [-12.53, 4.45, 21.48], [0.01, 1.51, 21.39], [-10.5, 2.96, 21.19], [-10.28, 1.43, 23.07], [-10.21, 4.45, 24.94], [-12.35, 0.03, 23.7], [-3.6, 5.97, 43.03], [-5.18, 5.85, 43.83], [-5.18, 3.67, 41.19], [-3.6, 0.54, 41.29], [-3.6, 2.65, 40.23], [-5.18, 5.54, 40.06], [-6.76, 4.56, 39.03], [-5.18, 1.57, 39.13], [-6.76, 4.62, 37.12], [-3.6, 2.69, 37.12], [-5.18, 1.64, 37.12], [-5.18, 5.67, 37.12], [-6.77, 4.56, 35.16], [-5.19, 1.59, 35.16], [-3.61, 2.6, 34.09], [-5.19, 5.58, 34.09], [-5.19, 3.62, 33.03], [-3.61, 0.65, 33.03], [-5.18, 3.57, 31.06], [-3.61, 2.52, 31.07], [-3.61, 0.59, 31.06], [-5.18, 5.5, 31.07], [-5.22, 3.66, 29.11], [-3.64, 0.62, 29.11], [-3.63, 2.61, 28.25], [-5.17, 5.56, 27.91], [-6.74, 4.58, 26.9], [-5.09, 1.63, 26.91], [-3.36, 2.96, 24.69], [-4.86, 1.95, 25.06], [-6.76, 5.97, 43.03], [-8.34, 5.85, 43.83], [-8.34, 3.67, 41.19], [-6.76, 0.54, 41.29], [-6.76, 2.65, 40.23], [-8.34, 5.54, 40.06], [-9.92, 4.56, 39.03], [-8.34, 1.57, 39.13], [-9.92, 4.62, 37.12], [-6.76, 2.69, 37.12], [-8.34, 1.64, 37.12], [-8.34, 5.67, 37.12], [-9.92, 4.56, 35.16], [-8.34, 1.59, 35.16], [-6.77, 2.6, 34.09], [-8.34, 5.58, 34.09], [-8.34, 3.62, 33.03], [-6.77, 0.65, 33.03], [-8.34, 3.57, 31.06], [-6.76, 2.52, 31.07], [-6.76, 0.59, 31.06], [-8.34, 5.5, 31.07], [-8.34, 3.61, 29.08], [-6.74, 0.67, 29.05], [-6.76, 2.63, 27.97], [-8.34, 5.56, 27.99], [-9.95, 4.58, 26.91], [-8.34, 1.61, 26.88], [-6.64, 2.55, 24.68], [-8.36, 1.8, 25.02], [-9.92, 5.97, 43.03], [-11.5, 5.85, 43.83], [-11.5, 3.67, 41.19], [-9.92, 0.54, 41.29], [-9.92, 2.65, 40.23], [-11.5, 5.54, 40.06], [-0.45, 4.56, 39.03], [-11.5, 1.57, 39.13], [-0.45, 4.62, 37.12], [-9.92, 2.69, 37.12], [-11.5, 1.64, 37.12], [-11.5, 5.67, 37.12], [-0.45, 4.56, 35.16], [-11.5, 1.59, 35.16], [-9.92, 2.6, 34.09], [-11.5, 5.58, 34.09], [-11.5, 3.62, 33.03], [-9.92, 0.65, 33.03], [-11.5, 3.57, 31.06], [-9.92, 2.52, 31.07], [-9.92, 0.59, 31.06], [-11.5, 5.5, 31.07], [-11.46, 3.66, 29.12], [-9.94, 0.67, 29.05], [-9.93, 2.63, 27.97], [-11.51, 5.56, 27.92], [-0.62, 4.47, 27.01], [-11.59, 1.62, 26.93], [-10.06, 2.54, 24.69], [-11.84, 1.92, 25.07], [-0.45, 5.97, 43.03], [-2.02, 5.85, 43.83], [-2.02, 3.67, 41.19], [-0.44, 0.54, 41.29], [-0.44, 2.65, 40.23], [-2.02, 5.54, 40.06], [-3.6, 4.56, 39.03], [-2.02, 1.57, 39.13], [-3.6, 4.62, 37.12], [-0.45, 2.69, 37.12], [-2.03, 1.64, 37.12], [-2.03, 5.67, 37.12], [-3.61, 4.56, 35.16], [-2.03, 1.59, 35.16], [-0.45, 2.6, 34.09], [-2.03, 5.58, 34.09], [-2.03, 3.62, 33.03], [-0.45, 0.65, 33.03], [-2.03, 3.57, 31.06], [-0.45, 2.52, 31.07], [-0.45, 0.59, 31.06], [-2.03, 5.5, 31.07], [-2.03, 3.67, 29.21], [-0.41, 0.62, 29.11], [-0.42, 2.6, 28.27], [-2.03, 5.63, 28.09], [-3.43, 4.48, 26.99], [-2.03, 1.83, 27.07], [-0.69, 2.93, 24.7], [-1.99, 3.39, 25.91]], "largest_force_eV_per_A": 0.055}, "notes_on_the_results": {"warnings": ["The joined cell has rearranged, moving an atom of Li in Li₂Se by 1.6 Å and an atom of Ga in InGaO₃ by 2.0 Å, and another search could end elsewhere."]}, "run_times": ["structure search with the learned potential PET-MAD and D3 (201 atoms): 437 s on 16 vCPUs (AMD EPYC).", "r²SCAN+rVV10 potentials and edges of a bulk crystal in our DFT code, 2 runs (3 to 10 atoms): 6 to 9 s each on 16 vCPUs (AMD EPYC).", "HSE06 band edges of a bulk crystal in our DFT code, 2 runs (3 to 10 atoms): 5 to 8 s each on 16 vCPUs (AMD EPYC).", "r²SCAN+rVV10 relaxation of a slab in our DFT code, 3 runs (81 to 201 atoms): 37 to 613 s each on 16 vCPUs (AMD EPYC, Intel Xeon).", "r²SCAN+rVV10 single point of a slab in our DFT code, 3 runs (81 to 201 atoms): 29 to 557 s each on 16 vCPUs (AMD EPYC, Intel Xeon)."]}